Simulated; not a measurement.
{"series": "Ti clusters on Al(111)", "what_changes": "the number of atoms", "about": "These values are gathered from the members' own records, and the series may have further members that aren't given here. A pair of members is compared in the methods that have both. The methods disagree on it if two put it in opposite orders, each by more than any stated margin, and it's otherwise too close to tell if one is within that margin. Signs are counted likewise. A percentage is null where the mean size is within the margin. Agreement between methods doesn't show that they're right.", "quantities": [{"quantity": "binding of the last atom, against a lone adatom, in eV", "methods_and_checks": ["Slab DFT in our DFT code, on the lowest flat and heaped clusters that a search with learned potentials and DFT found. Each semilocal method relaxed those, and any hybrid's or VASP's values are single points. A positive binding is a gain. One that breaks or much stretches a bond of the slab counts as reacted, and is used only where no other was found, or where most clusters react. A cluster is heaped if an atom sits on top of others, or stands over 1.2 Å above one and clearly further from the slab, so an upright one counts. Any other is called flat, and can be tilted, puckered or even three-dimensional. Either may be a saddle. This method missed our own marks against measurements. In r²SCAN+rVV10, dimers' binding on metals had a median error of 47% (0.09 eV; always guessing the measured median gives 34%), too strong in 6 of 14, with the right sign in 10 of 11 changes over 0.1 eV. Lone atoms' binding, nearly all on metals, had a median error of 26% (0.53 eV; always guessing the measured median gives 15%), too strong in 21 of 26, with the right sign in 48 of 62 changes over 0.1 eV. Whether the flat cluster of six is the lower gave the observed wetting in 50 of 59 pairs, and wrongly said 'wets' in 9 and 'does not wet' in 0, while guessing that metals alone are wetted gets 50. No nitride, silica or passivated face was among these. The search can miss a form's lowest cluster, and the slab, its mesh or a sheet's cell can be too small. A search of twice the effort from another seed, on 25 random pairs whose surface mostly stays intact, ended over 0.1 eV lower for 8 of 129 structures and as much higher for 1 (by at most 1.2 eV, or 11% of that one's binding against free atoms). It found 6 forms that the first hadn't, and missed 3. With a denser mesh (and a metal one layer thicker) or a wider sheet, the binding per atom of 12 clusters of four against free atoms moved by at most 0.09 eV (2%). Heaped less flat moved by at most 0.11 eV (10% of its mean size), but for one case whose new search missed the lowest heap, by 2.0 eV."], "members": [{"member": "2 atoms", "r²SCAN+rVV10": 0.89, "PBEsol": 1.39}, {"member": "3 atoms", "r²SCAN+rVV10": 1.63, "PBEsol": 1.7}, {"member": "4 atoms", "r²SCAN+rVV10": 0.92, "RPBE": 1.04, "PBEsol": 1.17}, {"member": "5 atoms", "note": "A reacted structure lies 2.6 eV lower in r²SCAN+rVV10. Its own record lists doubts.", "r²SCAN+rVV10": 1.12, "RPBE": 1.18, "PBEsol": 1.41}, {"member": "6 atoms", "note": "A reacted structure lies 3.1 eV lower in r²SCAN+rVV10. Its own record lists doubts.", "r²SCAN+rVV10": 1.2, "RPBE": 1.23, "PBEsol": 1.44}], "agreement": {"margin": 0.05, "all methods": {"on_each_member's_sign": {"agree": 5, "disagree": 0}, "on_each_pair's_order": {"agree": 6, "disagree": 0, "too_close_to_tell": 4}}, "PBEsol against r²SCAN+rVV10": {"on_each_member's_sign": {"agree": 5, "disagree": 0}, "on_each_pair's_order": {"agree": 6, "disagree": 0, "too_close_to_tell": 4}, "mean_difference": 0.27, "mean_absolute_difference_as_percent_of_the_mean_size": 23.4, "mean_absolute_difference_in_changes_between_members_as_percent_of_their_mean_size": 51.7}, "RPBE against r²SCAN+rVV10": {"on_each_member's_sign": {"agree": 3, "disagree": 0}, "on_each_pair's_order": {"agree": 2, "disagree": 0, "too_close_to_tell": 1}, "mean_difference": 0.07, "mean_absolute_difference_as_percent_of_the_mean_size": 6.5, "mean_absolute_difference_in_changes_between_members_as_percent_of_their_mean_size": 32.1}}}, {"quantity": "energy per atom over the bulk metal, in eV", "methods_and_checks": ["Slab DFT in our DFT code, on the lowest flat and heaped clusters that a search with learned potentials and DFT found. Each semilocal method relaxed those, and any hybrid's or VASP's values are single points. A positive binding is a gain. One that breaks or much stretches a bond of the slab counts as reacted, and is used only where no other was found, or where most clusters react. A cluster is heaped if an atom sits on top of others, or stands over 1.2 Å above one and clearly further from the slab, so an upright one counts. Any other is called flat, and can be tilted, puckered or even three-dimensional. Either may be a saddle. This method missed our own marks against measurements. In r²SCAN+rVV10, dimers' binding on metals had a median error of 47% (0.09 eV; always guessing the measured median gives 34%), too strong in 6 of 14, with the right sign in 10 of 11 changes over 0.1 eV. Lone atoms' binding, nearly all on metals, had a median error of 26% (0.53 eV; always guessing the measured median gives 15%), too strong in 21 of 26, with the right sign in 48 of 62 changes over 0.1 eV. Whether the flat cluster of six is the lower gave the observed wetting in 50 of 59 pairs, and wrongly said 'wets' in 9 and 'does not wet' in 0, while guessing that metals alone are wetted gets 50. No nitride, silica or passivated face was among these. The search can miss a form's lowest cluster, and the slab, its mesh or a sheet's cell can be too small. A search of twice the effort from another seed, on 25 random pairs whose surface mostly stays intact, ended over 0.1 eV lower for 8 of 129 structures and as much higher for 1 (by at most 1.2 eV, or 11% of that one's binding against free atoms). It found 6 forms that the first hadn't, and missed 3. With a denser mesh (and a metal one layer thicker) or a wider sheet, the binding per atom of 12 clusters of four against free atoms moved by at most 0.09 eV (2%). Heaped less flat moved by at most 0.11 eV (10% of its mean size), but for one case whose new search missed the lowest heap, by 2.0 eV."], "members": [{"member": "2 atoms", "r²SCAN+rVV10": 1.48, "PBEsol": 1.42}, {"member": "3 atoms", "r²SCAN+rVV10": 1.08, "RPBE": 0.95, "PBEsol": 1.08}, {"member": "4 atoms", "r²SCAN+rVV10": 1.06, "RPBE": 0.91, "PBEsol": 1.05}, {"member": "5 atoms", "note": "A reacted structure lies 2.6 eV lower in r²SCAN+rVV10. Its own record lists doubts.", "r²SCAN+rVV10": 1.01, "RPBE": 0.86, "PBEsol": 0.98}, {"member": "6 atoms", "note": "A reacted structure lies 3.1 eV lower in r²SCAN+rVV10. Its own record lists doubts.", "r²SCAN+rVV10": 0.96, "RPBE": 0.82, "PBEsol": 0.93}], "agreement": {"margin": 0.04, "all methods": {"on_each_member's_sign": {"agree": 5, "disagree": 0}, "on_each_pair's_order": {"agree": 8, "disagree": 0, "too_close_to_tell": 2}}, "PBEsol against r²SCAN+rVV10": {"on_each_member's_sign": {"agree": 5, "disagree": 0}, "on_each_pair's_order": {"agree": 9, "disagree": 0, "too_close_to_tell": 1}, "mean_difference": -0.026, "mean_absolute_difference_as_percent_of_the_mean_size": 2.3, "mean_absolute_difference_in_changes_between_members_as_percent_of_their_mean_size": 12.6}, "RPBE against r²SCAN+rVV10": {"on_each_member's_sign": {"agree": 4, "disagree": 0}, "on_each_pair's_order": {"agree": 4, "disagree": 0, "too_close_to_tell": 2}, "mean_difference": -0.143, "mean_absolute_difference_as_percent_of_the_mean_size": 13.9, "mean_absolute_difference_in_changes_between_members_as_percent_of_their_mean_size": 17.1}}}, {"quantity": "heaped less flat, for the whole cluster (positive if flat is lower), in eV", "methods_and_checks": ["Slab DFT in our DFT code, on the lowest flat and heaped clusters that a search with learned potentials and DFT found. Each semilocal method relaxed those, and any hybrid's or VASP's values are single points. A positive binding is a gain. One that breaks or much stretches a bond of the slab counts as reacted, and is used only where no other was found, or where most clusters react. A cluster is heaped if an atom sits on top of others, or stands over 1.2 Å above one and clearly further from the slab, so an upright one counts. Any other is called flat, and can be tilted, puckered or even three-dimensional. Either may be a saddle. This method missed our own marks against measurements. In r²SCAN+rVV10, dimers' binding on metals had a median error of 47% (0.09 eV; always guessing the measured median gives 34%), too strong in 6 of 14, with the right sign in 10 of 11 changes over 0.1 eV. Lone atoms' binding, nearly all on metals, had a median error of 26% (0.53 eV; always guessing the measured median gives 15%), too strong in 21 of 26, with the right sign in 48 of 62 changes over 0.1 eV. Whether the flat cluster of six is the lower gave the observed wetting in 50 of 59 pairs, and wrongly said 'wets' in 9 and 'does not wet' in 0, while guessing that metals alone are wetted gets 50. No nitride, silica or passivated face was among these. The search can miss a form's lowest cluster, and the slab, its mesh or a sheet's cell can be too small. A search of twice the effort from another seed, on 25 random pairs whose surface mostly stays intact, ended over 0.1 eV lower for 8 of 129 structures and as much higher for 1 (by at most 1.2 eV, or 11% of that one's binding against free atoms). It found 6 forms that the first hadn't, and missed 3. With a denser mesh (and a metal one layer thicker) or a wider sheet, the binding per atom of 12 clusters of four against free atoms moved by at most 0.09 eV (2%). Heaped less flat moved by at most 0.11 eV (10% of its mean size), but for one case whose new search missed the lowest heap, by 2.0 eV."], "members": [{"member": "4 atoms", "r²SCAN+rVV10": 0.99, "RPBE": 0.83, "PBEsol": 0.99}, {"member": "5 atoms", "note": "A reacted structure lies 2.6 eV lower in r²SCAN+rVV10. Its own record lists doubts.", "r²SCAN+rVV10": 0.45, "RPBE": 0.46, "PBEsol": 0.58}, {"member": "6 atoms", "note": "A reacted structure lies 3.1 eV lower in r²SCAN+rVV10. Its own record lists doubts.", "r²SCAN+rVV10": 0.32, "RPBE": 0.39, "PBEsol": 0.54}], "agreement": {"margin": 0.05, "all methods": {"on_each_member's_sign": {"agree": 3, "disagree": 0}, "on_each_pair's_order": {"agree": 2, "disagree": 0, "too_close_to_tell": 1}}, "RPBE against r²SCAN+rVV10": {"on_each_member's_sign": {"agree": 3, "disagree": 0}, "on_each_pair's_order": {"agree": 3, "disagree": 0}, "mean_difference": -0.0267, "mean_absolute_difference_as_percent_of_the_mean_size": 13.6, "mean_absolute_difference_in_changes_between_members_as_percent_of_their_mean_size": 34.3}, "PBEsol against r²SCAN+rVV10": {"on_each_member's_sign": {"agree": 3, "disagree": 0}, "on_each_pair's_order": {"agree": 2, "disagree": 0, "too_close_to_tell": 1}, "mean_difference": 0.117, "mean_absolute_difference_as_percent_of_the_mean_size": 19.9, "mean_absolute_difference_in_changes_between_members_as_percent_of_their_mean_size": 32.8}}}]}